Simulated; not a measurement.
{"reaction": "Pt(MeCp)(CH3)3 + SiCl2 → Pt(SiCl2CH3)(MeCp)(CH3)2", "what": "Insertion in the gas: SiCl2 inserts into the Pt–CH3 bond.", "abbreviations": {"MeCp": "methylcyclopentadienyl, C6H7"}, "about": "One reaction of two uncharged molecules in the gas. The first is a precursor for atomic layer or chemical vapour deposition, a fragment of one or the product of its earlier exchanges, and the other a co-reactant, etchant, by-product or radical that it may meet. Such reactions run where doses overlap, and are only analogues of those on a surface. The reaction was listed by rule, so the same pair may react faster in another way, and its molecules may never have been made. Each is taken as a monomer, though some, such as BH3 and many of Al's, dimerise. Formulas show which atoms are joined, and no multiple bonds.", "method": {"program": "PySCF 2.15.1, in Gaussian basis sets with density fitting. Elements beyond Kr have scalar-relativistic core potentials, and lighter ones no relativity.", "search": "The learned potential OrbMol-v2 searched each molecule's shapes, conformers and spins. It sought the path from random guesses with the bonds half made, and by drawing the free molecules together, and followed each saddle down on both sides. Isomers of one complex are taken to interconvert freely.", "structures": "The lowest few forms of each molecule and the lowest path's saddles were relaxed in ωB97X-D3(BJ), in def2-TZVP with def2-SVP on C and H. So were that path's intermediates, and the reactants' complex and the deepest one where the potential binds them by over 34 kJ/mol, in one whole spin. That functional also gave the harmonic vibrations (by finite differences), the dipoles, the Mayer bond orders and the Hirshfeld charges, whose free atoms are spherical, spin-restricted Hartree–Fock ones.", "energies": "Single points on those structures in def2-TZVPD, with no counterpoise correction. ωB97M-V is the main method, and each molecule has the spin that is lowest in it. Open shells are unrestricted, and so is a singlet saddle, pair's complex or molecule with a partly filled d shell, where ωB97X-D3(BJ) finds that lower. Those states were tested for stability only in that functional, from which the others start. The d⁰ molecules of Cr, Ru and Os were tested too, unless a doubt says otherwise, but are taken as open shells only where all four functionals prefer that by 8 kJ/mol or more, since exact exchange favours it. Other singlet molecules are restricted and untested. r²SCAN has no exact exchange, and usually puts barriers too low. Spin–orbit coupling is left out, but for the levels of free O, OH and halogen atoms, which are from separate first-order PBE0 runs in our DFT code.", "thermal_terms": "Ideal gases at 1 bar, of rigid rotors with unscaled harmonic vibrations, each in one conformer. The entropy of modes under about 100 cm⁻¹ is damped by Grimme's formula. All the methods share these terms.", "rates": "Transition-state theory from the free reactants over each saddle, with Eckart's tunnelling. That is in series with their meeting, as hard spheres 5 Å across, and with the products' parting, by detailed balance with such a meeting (or for a single product, with its falling apart at kT/h). They're forward rates, in the limit of high pressure, with any complex in a steady state. An error of 10 kJ/mol changes one eightfold at 300 °C. The shared entropies' error can be tenfold too, and isn't in the spread."}, "known_errors": ["Against measurements on small molecules, ωB97M-V missed three of our five marks. Its reaction enthalpies are off by 7 kJ/mol on average (8%) in 27 cases with no transition metal, which passed, and by 20 (24%) in 14 with one, which missed. Its 16 rates of abstraction are off threefold on average, which passed. Its 12 other rates are off twentyfold, and their changes between like cases by 106%, which missed. The worst are its only two of transition metals: Ti(NMe2)4 with NH3 is ten million times too slow, for no known reason, and Fe(CO)4 with H2, which changes spin, 20,000 times too fast. Its 20 activation energies are off by 7 kJ/mol (42%), which missed. In that order CCSD(T), which lacks that Ti case, is off by 6%, 16%, elevenfold, eightfold and 21%. Four more cases have no calculated rate. Nearly all the rates are of silanes and germanes, and none is of Mo, W, Ru, Rh or Ir, nor of an exchange between centres, a silylation, an addition to an oxo or a transfer of O.", "In 47 random cases with a rate, most of them small, a separate search from other random starts gave one over ten times higher in 1 (2%), by 300,000 times, and over ten times lower in 2.", "DFT refines only the potential's lowest saddle for a stage, unless that fails. "], "molecules": {"Pt(MeCp)(CH3)3": {"spin": "singlet", "reacting_bonds": ["Pt–C 2.05 Å, order 0.95"], "charges_e": ["Pt +0.49"], "dipole_D": 1.75, "symmetry_number": 1}, "SiCl2": {"spin": "singlet", "dipole_D": 0.89, "symmetry_number": 2}, "Pt(SiCl2CH3)(MeCp)(CH3)2": {"spin": "singlet", "reacting_bonds": ["Pt–Si 2.26 Å, order 0.93", "Si–C 1.85 Å, order 1.19"], "charges_e": ["Pt +0.40", "Si +0.24"], "dipole_D": 3.18, "symmetry_number": 1}}, "the_parted_bond_in_the_product": "Pt–C 3.60 Å, order 0.00", "reaction_enthalpy_at_298_K_kJ_mol": {"ωB97M-V": -294.7, "PW6B95-D3(BJ)": -294.8, "PBE0-D3(BJ)": -309.4, "r²SCAN-D4": -306.0, "range": "14.7 kJ/mol, 5% of their mean size", "signs": "agree"}, "of_which_zero_point_kJ_mol": 7.9, "reaction_entropy_at_298_K_J_mol_K": -186.9, "ωB97M-V_reaction_free_energy_at_1_bar_kJ_mol": {"100 °C": -224.6, "200 °C": -205.7, "300 °C": -187.0, "400 °C": -168.4}, "paths": [{"whole_spin": "singlet", "tries": 304, "path": "The lowest found. A lower one may exist.", "another_search": "Those tries were in two searches, of which the other found no path.", "stages": [{"imaginary_mode_cm-1": "148i", "enthalpy_over_the_free_reactants_at_298_K_kJ_mol": {"ωB97M-V": 103.5, "PBE0-D3(BJ)": 72.8, "r²SCAN-D4": 64.6, "range": "38.9 kJ/mol, 48% of their mean size", "signs": "agree"}, "of_which_zero_point_kJ_mol": 2.0, "entropy_at_298_K_J_mol_K": -193.1, "parting": ["Pt–C 2.80 Å, order 0.15"], "forming": ["Pt–Si 3.24 Å, order 0.16", "Si–C 1.92 Å, order 0.99"], "charge_on_the_first_reactants_atoms_e": 0.49, "structure_Å": "Pt 0.00 0.00 0.00; C 0.50 -1.94 0.45; H 0.37 -2.61 -0.41; H 1.56 -1.93 0.74; H -0.13 -2.30 1.27; C 1.26 -0.17 -2.49; H 1.77 -0.96 -3.07; H 0.88 -0.74 -1.59; H 0.39 0.20 -3.05; C -1.63 -0.80 -0.95; H -2.40 -1.08 -0.21; H -1.37 -1.69 -1.53; H -2.04 -0.03 -1.62; C 1.47 -0.01 3.02; H 1.50 0.50 3.99; H 2.50 -0.15 2.66; H 1.01 -1.00 3.17; C 0.68 0.81 2.04; C 1.17 1.75 1.14; H 2.22 1.99 0.99; C 0.06 2.36 0.42; H 0.18 3.12 -0.35; C -1.13 1.79 0.86; H -2.13 2.02 0.52; C -0.76 0.71 1.79; H -1.47 0.12 2.38; Cl 3.60 -0.03 -0.55; Si 2.37 1.25 -1.83; Cl 3.66 1.46 -3.51"}]}], "rates": {"°C": [100, 200, 300, 400], "log10_rate_constant_cm3_per_molecule_and_s": {"ωB97M-V": [-31.0, -27.8, -25.7, -24.1], "PBE0-D3(BJ)": [-26.7, -24.4, -22.9, -21.8], "r²SCAN-D4": [-25.6, -23.5, -22.1, -21.1], "range": [5.4, 4.3, 3.6, 3.0]}, "ωB97M-V_log10_chance_per_collision": [-21.4, -18.3, -16.2, -14.7], "ωB97M-V_limited_at_300_°C_by": "a saddle", "ωB97M-V_tunnelling_factor_at_the_highest_saddle": [1.0, 1.0, 1.0, 1.0]}, "doubts": ["A single product has to lose its energy in collisions, so at a reactor's low pressure the rate can be far lower, or the product may fall apart in another way.", "Some of these results are doubtful; see the notes after them."], "notes_on_the_results": {"doubts": ["The singlet saddle didn't converge in PW6B95-D3(BJ)."]}, "run_times": ["search over shapes, conformers and spins, with the learned potential OrbMol-v2, 2 runs (26 to 29 atoms): 144 to 255 s each on 16 vCPUs (AMD EPYC).", "ωB97X-D3(BJ) relaxations and vibrations, and single points in four functionals, in PySCF (26 atoms): 2,424 s on 8 vCPUs (Intel Xeon).", "search over shapes, conformers and spins, with the learned potential OrbMol-v2 (3 atoms): 10 s on 4 vCPUs (AMD EPYC).", "ωB97X-D3(BJ) relaxations and vibrations, and single points in four functionals, in PySCF (3 atoms): 74 s on 4 vCPUs (AMD EPYC).", "ωB97X-D3(BJ) relaxations and vibrations, and single points in four functionals, in PySCF (29 atoms): 5,759 s on 16 vCPUs (AMD EPYC).", "search for a reaction's path, with the learned potential OrbMol-v2, 2 runs (29 atoms): 2,474 to 4,043 s each on 16 vCPUs (AMD EPYC).", "ωB97X-D3(BJ) saddle search and vibrations, and single points in four functionals, in PySCF (29 atoms): 8,785 s on 16 vCPUs (AMD EPYC)."]}